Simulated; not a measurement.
{"formula": "Sr10N5BrCl4", "space_group": "R-3m", "property": "elastic stiffness", "method": {"name": "r²SCAN, from the stresses under strains of about 1% with the atoms relaxed, at 0 K", "program": "dft", "known_error": "In our tests of r²SCAN on semiconductors and insulators without moments, the bulk modulus was typically 6% from the measured one (167 crystals), and the shear modulus 4%, mostly too high (57)."}, "notes": ["The constants are the independent ones, in Voigt's notation, with x along a and y in the plane of a and b.", "The first three moduli are a polycrystal's, as Hill's means of Reuss's and Voigt's bounds, and they give the sound speeds and the Debye temperature. The hydrostatic bulk modulus is a single crystal's, in the limit of zero pressure. The minimum conductivity is Cahill's estimate of what vibrations alone would carry in the same solid fully disordered, at high temperature, and isn't the crystal's.", "An elastically stable crystal can still have unstable vibrations.", "The remaining notes are on the crystal's structure and ground state.", "The gap in r²SCAN is typically 20 to 30% too narrow, by our tests."], "structure": {"cell": {"a": 3.897, "c": 106.387}, "sites": [["Sr", "6c", 0, 0, 0.0534], ["Sr", "6c", 0, 0, 0.1446], ["Sr", "6c", 0, 0, 0.2547], ["Sr", "6c", 0, 0, 0.3459], ["Sr", "6c", 0, 0, 0.4528], ["N", "3a", 0, 0, 0], ["N", "6c", 0, 0, 0.2013], ["N", "6c", 0, 0, 0.3994], ["Br", "3b", 0, 0, 0.5], ["Cl", "6c", 0, 0, 0.099], ["Cl", "6c", 0, 0, 0.3003]], "relaxed_in": "r²SCAN", "starting_structure": "a guess, made by putting other elements into another crystal's structure, and relaxing or resizing it with learned potentials"}, "values": {"bulk_modulus_GPa": 52.5, "shear_modulus_GPa": 32.4, "young_modulus_GPa": 80.6, "poisson_ratio": 0.24, "elastically_stable": true, "elastic_constants_GPa": {"C11": 102, "C12": 31.5, "C13": 28.4, "C33": 93.4, "C44": 30.2, "C14": -6.7}, "density_g_per_cm3": 4.16, "hydrostatic_bulk_modulus_GPa": 52.5, "bulk_modulus_bounds_GPa": [52.5, 52.6], "shear_modulus_bounds_GPa": [31.8, 33.0], "universal_anisotropy_index": 0.2, "bulk_over_shear_modulus": 1.62, "young_moduli_along_x_y_z_GPa": [85.2, 85.2, 81.3], "linear_compressibilities_along_x_y_z_per_TPa": [6.0, 6.0, 7.06], "longitudinal_sound_speed_km_per_s": 4.8, "transverse_sound_speed_km_per_s": 2.79, "mean_sound_speed_km_per_s": 3.1, "debye_temperature_K": 323, "minimum_lattice_thermal_conductivity_W_per_m_K": 0.71}, "ground_state": {"method": "r²SCAN", "program": "dft", "energy_above_hull_meV_per_atom": 0, "magnetic_order": "none"}, "run_times": {"this_property": ["r²SCAN relaxation in a fixed cell for the elastic constants, 4 runs (20 atoms, 64 k-points): from 10 s (4 steps) to 24 s (3 steps) on 16 vCPUs, summing to 66 s."]}}